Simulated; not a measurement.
{"property": "how strain changes a point defect's energies", "host": "α-quartz", "formula": "SiO2", "defect": "S on a site of O paired with Sn on a site of Si", "symbol": "S_O–Sn_Si", "method": "Plane-wave PAW DFT, in a supercell of 144 sites with one k-point away from Γ, Gaussian smearing of 0.01 eV and no symmetry, at 0 K and without vibrations, dispersion or spin–orbit coupling. Each charge starts from its own lowest site, structure and spin, which a search of many sites, rebonded shapes and random moves had found in r²SCAN and HSE06, without strain and with an older build. HSE06 relaxed the atoms to 0.005 eV/Å without strain, and to 0.01 at each strain of the series. DD-r²SCAN and r²SCAN each moved the atoms again, without strain. Each method has its own lattice and elastic constants, and its cutoff's middle is 510 eV in HSE06, 570 eV in DD-r²SCAN and 570 eV in r²SCAN. DD-r²SCAN is a dielectric-dependent global hybrid on r²SCAN, whose 41.7% of exact exchange is the inverse of r²SCAN's optical permittivity. G₀W₀ gives only the slope of the host's gap, on r²SCAN's orbitals and lattice and among 4×4×2 k-points, and warned that its gap or screening isn't converged. Each relaxed cell was searched for lower electronic states, with an open shell's net spin held. A strained one starts from the unstrained structure and magnetic order, so another form may come lower under strain. Dipoles come from the stress less the perfect supercell's, averaged over the defect's own symmetry. Charged formation energies have Kumagai and Oba's correction, with r²SCAN's static permittivity and its slope in the strain. Their dipoles take the band edge's own slope, in place of the program's estimated offset.", "known_error": "Against measurements, and as a share of their mean size, HSE06 missed the volumes of 12 dopants in Si, Ge, GaAs and diamond by 20% on average, the pressure shifts of 16 levels in Si, Ge, GaAs and InP by 19%, and the traceless dipoles of 6 defects in Si and diamond by 26%, with every clear sign right. Most of those levels' shifts are largely the band's own. No other host was checked, and so no oxide or nitride.", "definitions": "Strain and stress are positive in tension. The conventional cell's a lies along x and its b in the plane of x and y, and tensors are listed as xx, yy, zz, yz, xz and xy. The elastic dipole is minus the formation energy's slope in the strain, with the atoms' chemical potentials fixed. The relaxation volume is that energy's slope in the pressure, where 1 Å³ is 6.24 meV/GPa. It's the crystal's change of volume at a fixed number of sites. An atom's listed neighbours are only its nearest, and may leave out bonds that are over about a tenth longer. A charged defect's values depend on where its electrons go, and have the Fermi level tied to the valence band's top unless they name the conduction band. Where a strain splits either edge, dipoles and slopes take its mean, while the series takes the highest valence state and the lowest conduction one. Under biaxial strain the crystal is a film on the named plane with a free face, and under uniaxial stress a bar along the named direction with free sides, both by linear elasticity. Slopes are for the printed orientation under each equivalent plane or direction. The series takes at each sign the one that lowers the energy most, as if the defect could turn. Each charge is oriented and turned by itself, so the difference of two charges' printed slopes needn't be a level's. The values hold only for the printed form and its copies under the host's symmetry. Any form on an unlike site or along an unlike bond wasn't strained, though it can lie close in energy and have slopes of the other sign.", "notes": ["In this host relaxation volumes, and the slopes that follow from them, can depend on the supercell's size. In r²SCAN a larger supercell changed 5 of 14 tested states' relaxation volumes in this host by 12 to 26%.", "A charged state's volume from the pressure series' energies is rough in this host. A level that involves a strongly relaxed state can depend on the cell. ", "By the search it can also take the charge +3, at which it wasn't strained.", "All the methods share a supercell and k-point that needn't have the host's symmetry. Where an unpaired electron has nearly equal orbitals to choose from, that can pick one or turn the dipole.", "The series has no value for the charge -1 at a biaxial strain of +2%, since the whole supercell distorted, so the strained host may not be stable around it."], "host_crystal": {"space_group": "P3_221", "a_b_c_Å": {"HSE06": [4.982, 4.982, 5.467], "DD-r²SCAN": [4.904, 4.904, 5.392], "r²SCAN": [4.919, 4.919, 5.416]}, "volume_per_atom_Å3": {"HSE06": 13.06, "DD-r²SCAN": 12.48, "r²SCAN": 12.61}, "bulk_modulus_GPa": {"HSE06": 32, "DD-r²SCAN": 36, "r²SCAN": 38}, "elastic_constants_in_HSE06_GPa": {"C11": 87, "C12": -3, "C13": 7, "C14": 20, "C24": -20, "C33": 94, "C44": 55, "C56": 20, "C66": 45}, "band_gap_eV": {"HSE06": 7.7, "DD-r²SCAN": 10.63, "r²SCAN": 6.61}, "gap_under_pressure_meV_per_GPa": {"HSE06": 105.0, "DD-r²SCAN": 129.0, "r²SCAN": 93.1, "G₀W₀": 77.2}, "dipole_to_add_per_unit_charge_for_the_conduction_band_in_HSE06_eV": [3.5, 3.5, 3.0, 0.0, 0.0, 0.0]}, "states": [{"charge": 1, "net_spin_μB": 1, "structure_in_HSE06": {"point_group_within_0.04_Å": "1", "in_words": "One S lies between the sites, with 1 Si at 2.19 Å and 1 Sn at 2.45 Å. One Sn has 3 O at 1.89 to 1.91 Å and 1 S at 2.45 Å, and lies 0.43 Å from a site of Si, which in the perfect crystal has 4 neighbours at a mean 1.61 Å. A site of O, which in the perfect crystal has 2 neighbours at a mean 1.61 Å, is empty, with 1 Si at 1.98 Å and 1 Sn at 2.02 Å from its middle. The host's other largest moves are O by 0.58 Å, O by 0.53 Å, O by 0.50 Å and O by 0.44 Å. The largest moments, in μB, are 0.80 on S.", "nearest_atoms_Å": ["S 0.81 0.03 0.62", "Sn -1.05 0.44 -0.93", "O -2.08 1.66 0.08", "O -2.04 -1.09 -1.41", "O 0.20 1.01 -2.25", "Si 0.87 -2.08 1.20", "O 2.29 -2.06 1.88", "O 3.05 -3.46 3.90"]}, "Bader_charges_and_volumes_in_HSE06": "S -0.54 e and 26.9 Å³; Sn +2.45 e and 13.4 Å³; the perfect host's O -1.68 e and 18.2 Å³; the perfect host's Si +3.35 e and 2.7 Å³", "elastic_dipole_eV": {"HSE06": [0.1, 9.2, 4.3, 0.3, 0.2, -1.6], "DD-r²SCAN": [-0.1, 10.7, 5.1, 1.1, 0.2, -1.3], "r²SCAN": [0.5, 10.6, 5.4, 1.3, 0.6, -1.2]}, "relaxation_volume_Å3": {"HSE06": 22.9, "DD-r²SCAN": 23.5, "r²SCAN": 23.0}, "relaxation_volume_with_the_Fermi_level_at_the_conduction_band_Å3": {"HSE06": 39.7, "DD-r²SCAN": 44.1, "r²SCAN": 37.9}, "slopes_of_the_formation_energy": {"meV_per_%_of_biaxial_strain": {"(0 0 1)": {"HSE06": -87, "DD-r²SCAN": -98, "r²SCAN": -98}}, "meV_per_%_of_strain_under_uniaxial_stress": {"[1 0 0]": {"HSE06": 7, "DD-r²SCAN": 25, "r²SCAN": 22}, "[1 1 0]": {"HSE06": -50, "DD-r²SCAN": -62, "r²SCAN": -59}, "[0 1 0]": {"HSE06": -81, "DD-r²SCAN": -89, "r²SCAN": -86}}}}, {"charge": 0, "net_spin_μB": 0, "structure_in_HSE06": {"point_group_within_0.1_Å": "1", "in_words": "One S lies between the sites, with 1 Si at 2.09 Å and 1 Sn at 2.31 Å. One Sn has 3 O at 1.91 to 1.93 Å and 1 S at 2.31 Å, and lies 0.16 Å from a site of Si, which in the perfect crystal has 4 neighbours at a mean 1.61 Å. A site of O, which in the perfect crystal has 2 neighbours at a mean 1.61 Å, is empty, with 1 Sn at 1.72 Å and 1 Si at 1.97 Å from its middle. The host's other largest moves are O by 0.72 Å, O by 0.55 Å, O by 0.45 Å and O by 0.45 Å.", "nearest_atoms_Å": ["S 0.78 0.02 0.65", "Sn -0.93 0.38 -0.86", "O -2.07 1.74 -0.13", "O -2.08 -1.00 -1.50", "O 0.00 1.08 -2.39", "Si 0.75 -2.02 1.10", "O 2.17 -2.14 1.82", "O 3.04 -3.36 3.89"]}, "Bader_charges_and_volumes_in_HSE06": "S -1.09 e and 28.9 Å³; Sn +2.37 e and 13.7 Å³", "elastic_dipole_eV": {"HSE06": [3.6, 12.7, 7.8, -1.3, -1.0, -1.9], "DD-r²SCAN": [3.8, 14.1, 8.9, -1.1, -0.2, -1.6], "r²SCAN": [3.9, 14.0, 9.2, -0.8, 0.4, -1.5]}, "relaxation_volume_Å3": {"HSE06": 40.4, "DD-r²SCAN": 39.7, "r²SCAN": 37.9}, "slopes_of_the_formation_energy": {"meV_per_%_of_biaxial_strain": {"(0 0 1)": {"HSE06": -152, "DD-r²SCAN": -165, "r²SCAN": -158}}, "meV_per_%_of_strain_under_uniaxial_stress": {"[1 0 0]": {"HSE06": -30, "DD-r²SCAN": -16, "r²SCAN": -10}, "[1 1 0]": {"HSE06": -80, "DD-r²SCAN": -82, "r²SCAN": -78}, "[0 1 0]": {"HSE06": -108, "DD-r²SCAN": -113, "r²SCAN": -110}}}}, {"charge": -1, "net_spin_μB": 1, "structure_in_HSE06": {"point_group_within_0.04_Å": "1", "in_words": "One Sn has 3 O at 1.99 to 2.02 Å and 1 S at 2.51 Å, and lies 0.37 Å from a site of Si, which in the perfect crystal has 4 neighbours at a mean 1.61 Å. One S lies between the sites, with 1 Si at 2.04 Å and 1 Sn at 2.51 Å. One O lies between the sites, with 1 Si at 1.58 Å and 1 Sn at 2.02 Å. A site of O, which in the perfect crystal has 2 neighbours at a mean 1.61 Å, is empty, with 1 Sn at 1.32 Å and 1 Si at 1.86 Å from its middle. A site of O, which in the perfect crystal has 2 neighbours at a mean 1.61 Å, is empty, with 1 Sn at 1.64 Å and 1 Si at 1.95 Å from its middle. A site of O, which in the perfect crystal has 2 neighbours at a mean 1.61 Å, is empty, with 1 Si at 1.44 Å and 1 Si at 1.97 Å from its middle. In all, the count of empty sites is 3, and that of guests and atoms off their own sites 4. The host's other largest moves are O by 0.70 Å, O by 0.68 Å, O by 0.42 Å and O by 0.39 Å. The largest moments, in μB, are 0.40 on Sn, 0.28 on S and 0.14 on O.", "nearest_atoms_Å": ["O -2.43 -1.17 1.82", "O 1.23 1.99 -2.16", "Sn 1.24 0.43 -0.89", "S 0.17 -1.33 0.56", "Si -1.44 -0.16 1.06", "Si -2.87 -2.25 2.90", "Si -0.10 2.33 -2.96", "O 1.51 -0.94 -2.33", "O 3.16 0.49 -0.37", "O -3.79 -1.44 3.94", "O 0.39 3.06 -4.31", "O 0.33 5.00 -5.88"]}, "Bader_charges_and_volumes_in_HSE06": "Sn +1.84 e and 18.9 Å³; S -1.19 e and 28.6 Å³; O -1.51 e and 17.8 Å³", "elastic_dipole_eV": {"HSE06": [11.9, 7.8, 11.1, -1.6, 0.3, -3.0], "DD-r²SCAN": [13.0, 9.5, 12.8, -2.7, 0.0, -3.3], "r²SCAN": [13.4, 9.7, 12.5, -3.0, -0.3, -3.4]}, "relaxation_volume_Å3": {"HSE06": 51.2, "DD-r²SCAN": 52.1, "r²SCAN": 49.5}, "relaxation_volume_with_the_Fermi_level_at_the_conduction_band_Å3": {"HSE06": 34.3, "DD-r²SCAN": 31.5, "r²SCAN": 34.6}, "slopes_of_the_formation_energy": {"meV_per_%_of_biaxial_strain": {"(0 0 1)": {"HSE06": -181, "DD-r²SCAN": -205, "r²SCAN": -201}}, "meV_per_%_of_strain_under_uniaxial_stress": {"[1 0 0]": {"HSE06": -114, "DD-r²SCAN": -119, "r²SCAN": -116}, "[1 1 0]": {"HSE06": -45, "DD-r²SCAN": -39, "r²SCAN": -34}, "[0 1 0]": {"HSE06": -100, "DD-r²SCAN": -105, "r²SCAN": -102}}}}], "levels": [{"transition": "(+1/0)", "above_the_valence_band_eV": {"HSE06": 1.24, "DD-r²SCAN": 3.01, "r²SCAN": 0.62}, "growth_of_its_distance_from_the_valence_band_meV_per_GPa": {"HSE06": 109, "DD-r²SCAN": 101, "r²SCAN": 93}, "growth_of_its_distance_from_the_conduction_band_meV_per_GPa": {"HSE06": -4, "DD-r²SCAN": 28, "r²SCAN": 0}}, {"transition": "(0/-1)", "above_the_valence_band_eV": {"HSE06": 6.06, "DD-r²SCAN": 7.96, "r²SCAN": 5.15}, "growth_of_its_distance_from_the_valence_band_meV_per_GPa": {"HSE06": 67, "DD-r²SCAN": 78, "r²SCAN": 73}, "growth_of_its_distance_from_the_conduction_band_meV_per_GPa": {"HSE06": 38, "DD-r²SCAN": 51, "r²SCAN": 20}}], "agreement_of_the_methods": "Each of the defect's volumes and slopes has 3 methods. Of the 21 that aren't close to zero, they differ on the sign of 1 (the shift of (+1/0) from the conduction band), and their range is a median 12% of the largest size. They agree on the order of the charges' volumes.", "series_in_HSE06": {"hydrostatic_pressure": {"volume_change_%": [-1.5, 0.0, 1.5], "pressure_GPa": [0.52, 0.0, -0.45], "band_gap_eV": [7.754, 7.702, 7.649], "charge_+1": {"change_in_formation_energy_meV": [71, 0, -62], "the_same_at_the_conduction_band_meV": [123, 0, -116], "mean_distance_from_S_to_its_1_nearest_Si_Å": [2.179, 2.186, 2.193], "mean_distance_from_Sn_to_its_3_nearest_O_Å": [1.892, 1.893, 1.893]}, "charge_0": {"change_in_formation_energy_meV": [123, 0, -117], "mean_distance_from_S_to_its_1_nearest_Si_Å": [2.081, 2.087, 2.091], "mean_distance_from_Sn_to_its_3_nearest_O_Å": [1.916, 1.917, 1.918]}, "charge_-1": {"change_in_formation_energy_meV": [156, 0, -149], "mean_distance_from_Sn_to_its_3_nearest_O_Å": [2.002, 2.003, 2.004], "mean_distance_from_S_to_its_1_nearest_Si_Å": [2.041, 2.042, 2.044]}, "(+1/0)_above_the_valence_band_eV": [1.29, 1.238, 1.184], "(0/-1)_above_the_valence_band_eV": [6.089, 6.055, 6.023]}, "biaxial_strain_on_(0 0 1)": {"strain_%": [-2.0, -1.0, 0.0, 1.0, 2.0], "stress_GPa": [-1.82, -0.88, 0.0, 0.78, 1.53], "volume_change_per_unit_strain": 1.85, "band_gap_eV": [7.834, 7.768, 7.702, 7.633, 7.55], "rise_of_the_valence_top_beyond_its_mean_slope_meV": [-1, -1, 0, 4, 21], "charge_+1": {"change_in_formation_energy_meV": [182, 88, 0, -80, -138], "the_same_at_the_conduction_band_meV": [314, 154, 0, -150, -290], "mean_distance_from_S_to_its_1_nearest_Si_Å": [2.171, 2.178, 2.186, 2.195, 2.204], "mean_distance_from_Sn_to_its_3_nearest_O_Å": [1.891, 1.892, 1.893, 1.894, 1.895]}, "charge_0": {"change_in_formation_energy_meV": [307, 152, 0, -149, -286], "mean_distance_from_S_to_its_1_nearest_Si_Å": [2.073, 2.08, 2.087, 2.093, 2.098], "mean_distance_from_Sn_to_its_3_nearest_O_Å": [1.915, 1.916, 1.917, 1.919, 1.92]}, "charge_-1": {"change_in_formation_energy_meV": [375, 183, 0, -178, null], "mean_distance_from_Sn_to_its_3_nearest_O_Å": [2.001, 2.002, 2.003, 2.004, null], "mean_distance_from_S_to_its_1_nearest_Si_Å": [2.039, 2.04, 2.042, 2.043, null]}, "(+1/0)_above_the_valence_band_eV": [1.363, 1.302, 1.238, 1.17, 1.09], "(0/-1)_above_the_valence_band_eV": [6.123, 6.087, 6.055, 6.027, null]}, "uniaxial_stress_along_[1 0 0]_unless_another_is_named": {"strain_%": [-1.0, 0.0, 1.0], "stress_GPa": [-0.8, 0.0, 0.8], "volume_change_per_unit_strain": 0.89, "band_gap_eV": [7.733, 7.702, 7.657], "rise_of_the_valence_top_beyond_its_mean_slope_meV": [0, 0, 13], "charge_+1": {"direction": ["[1 0 0]", null, "[0 1 0]"], "change_in_formation_energy_meV": [-9, 0, -68], "the_same_at_the_conduction_band_meV": [22, 0, -113], "mean_distance_from_S_to_its_1_nearest_Si_Å": [2.182, 2.186, 2.193], "mean_distance_from_Sn_to_its_3_nearest_O_Å": [1.893, 1.893, 1.894]}, "charge_0": {"direction": ["[1 0 0]", null, "[0 1 0]"], "change_in_formation_energy_meV": [30, 0, -108], "mean_distance_from_S_to_its_1_nearest_Si_Å": [2.084, 2.087, 2.091], "mean_distance_from_Sn_to_its_3_nearest_O_Å": [1.918, 1.917, 1.919]}, "charge_-1": {"direction": ["[1 1 0]", null, "[1 0 0]"], "change_in_formation_energy_meV": [45, 0, -128], "mean_distance_from_Sn_to_its_3_nearest_O_Å": [2.005, 2.003, 2.005], "mean_distance_from_S_to_its_1_nearest_Si_Å": [2.042, 2.042, 2.043]}, "(+1/0)_above_the_valence_band_eV": [1.277, 1.238, 1.198], "(0/-1)_above_the_valence_band_eV": [6.07, 6.055, 6.036]}}, "run_times": ["HSE06 relaxation and search for lower states of the perfect supercell, in the DFT code (144 atoms): 24 s on one H200.", "HSE06 relaxation and search for lower states, in the DFT code, 3 runs (144 atoms): 25 to 34 s each on one H100.", "HSE06 relaxations and searches for lower states under strain of the perfect supercell, in the DFT code, 2 runs (144 atoms): 36 to 37 s each on one H100.", "HSE06 relaxations and searches for lower states under strain of the perfect supercell, in the DFT code, 3 runs (144 atoms): 38 to 68 s each on one H200.", "HSE06 relaxations and searches for lower states under strain, in the DFT code, 3 runs (144 atoms): 152 to 161 s each on one H100.", "DD-r²SCAN relaxation and search for lower states of the perfect supercell, in the DFT code (144 atoms): 47 s on one H200.", "DD-r²SCAN relaxation and search for lower states, in the DFT code, 3 runs (144 atoms): 37 to 45 s each on one H100.", "r²SCAN relaxation and search for lower states of the perfect supercell, in the DFT code (144 atoms): 97 s on 8 vCPUs (AMD EPYC).", "r²SCAN relaxation and search for lower states, in the DFT code, 3 runs (144 atoms): 134 to 307 s each on 8 vCPUs (AMD EPYC 9755)."]}